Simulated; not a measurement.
{"formula": "Ca2ZrPt7P3", "space_group": "I-4m2", "property": "Bader charges", "method": {"name": "r²SCAN, with Bader's analysis of the density", "program": "our DFT code", "known_error": "In our tests on over 100 crystals, our DFT code's and VASP's mean charges of an element differed by 0.01 e in the median, and by about 0.3 e at most, in perchlorates, where our DFT code's match a calculation with all the electrons."}, "notes": ["Sites are numbered by element in the order of the structure's list, and are given only where an element's atoms differ by 0.05 e or more.", "A Bader charge is not an oxidation state: in a salt it's usually smaller, and in an alloy it also counts how the atoms share the space.", "Our own script averages the atoms' charges, and gives any maximum of the density on a bond between two like atoms of a non-metal or metalloid to those atoms.", "Electrons between the atoms, as in an electride, count as an atom's unless the density has a maximum there.", "The values leave out spin–orbit coupling."], "structure": {"cell": {"a": 4.058, "c": 27.242}, "sites": [["Ca", "4e", 0, 0, 0.1681], ["Zr", "2a", 0, 0, 0], ["Pt", "2b", 0, 0, 0.5], ["Pt", "4e", 0, 0, 0.2919], ["Pt", "4f", 0, 0.5, 0.0732], ["Pt", "4f", 0, 0.5, 0.5743], ["P", "2c", 0, 0.5, 0.25], ["P", "4e", 0, 0, 0.3761]], "relaxed_in": "r²SCAN", "starting_structure": "a guess, made by putting other elements into another crystal's structure, and relaxing or resizing it with learned potentials"}, "values": {"mean_charges_e": {"Ca": 1.45, "Zr": 1.98, "Pt": -0.62, "P": -0.17}, "charges_of_unlike_sites_e": {"Pt1": -0.69, "Pt2": -0.77, "Pt3": -0.54, "Pt4": -0.53, "P1": -0.26, "P2": -0.13}, "mean_basin_volumes_Å3": {"Ca": 12.4, "Zr": 11.6, "Pt": 20.2, "P": 15.5}}, "ground_state": {"method": "r²SCAN", "program": "our DFT code", "energy_above_hull_meV_per_atom": 0, "magnetic_order": "none"}, "run_times": {"this_property": ["Our DFT code, r²SCAN single point with Bader charges (13 atoms, 400 k-points): 56 s on 4 vCPUs (AMD EPYC)."]}}